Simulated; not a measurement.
{"step": "CNH* → CN* + H*", "face": "C49-TiSi₂(021)", "method": "r²SCAN+rVV10 single points in two plane-wave PAW programs, our DFT code and VASP 6.6.1 (at 600 eV, mostly on its GW or hard potentials, with real-space projectors and from a rough start in RPBE), on a saddle and the minima on its two sides, as rev-vdW-DF2 made them from a learned potential's path. They share the slab of 90 atoms, the k-mesh and the smearing. Both values are without spin, so that they can be compared. rev-vdW-DF2 found no moment at the saddle, though r²SCAN may have a lower, magnetic state. The minima needn't be the lowest states of the reactants and products, and a star marks what is adsorbed. This tests the programs, and says nothing of the functional's own error.", "bonded": {"before": "C to 1 Si and 1 Ti; N to 1 Ti", "top": "C to 1 Si and 1 Ti; N to 1 Ti; H to 1 Si and 1 Ti", "after": "C to 1 Si and 1 Ti; N to 1 Ti; H to 1 Si and 1 Ti"}, "top_above_the_minimum_before_it_eV": {"our DFT code": 0.064, "VASP": 0.06, "difference": "0.004 eV, of values near zero"}, "top_above_the_minimum_after_it_eV": {"our DFT code": 0.711, "VASP": 0.711, "difference": "0.000 eV, 0.0% of their mean size"}, "run_times": ["r²SCAN+rVV10 single point on a slab in our DFT code, with a search for lower electronic states, 3 runs (93 atoms): 112 to 115 s each on 16 vCPUs (AMD EPYC)."]}